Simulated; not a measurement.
{"formula": "RaYF5", "space_group": "C2/c", "property": "Bader charges", "method": {"name": "r²SCAN, with Bader's analysis of the density", "program": "our DFT code", "known_error": "In our tests on over 100 crystals, our DFT code's and VASP's mean charges of an element differed by 0.01 e in the median, and by about 0.3 e at most, in perchlorates, where our DFT code's match a calculation with all the electrons."}, "notes": ["A Bader charge is not an oxidation state: in a salt it's usually smaller, and in an alloy it also counts how the atoms share the space.", "Our own script averages the atoms' charges, and gives any maximum of the density on a bond between two like atoms of a non-metal or metalloid to those atoms.", "The values leave out spin–orbit coupling.", "The remaining notes are on the crystal's structure and ground state.", "Nearly all the compounds of Ra from which the hull is built are copies of like elements' compounds, so a missing competing phase is likelier than usual.", "The gap of a halide in r²SCAN is typically 25 to 35% too narrow, by our tests."], "structure": {"cell": {"a": 4.498, "b": 16.413, "c": 5.966, "beta": 92.36}, "sites": [["Ra", "4e", 0, 0.1709, 0.25], ["Y", "4e", 0, 0.4275, 0.25], ["F", "4e", 0, 0.885, 0.25], ["F", "8f", 0.0123, 0.3192, 0.0167], ["F", "8f", 0.2232, 0.4672, 0.5888]], "relaxed_in": "r²SCAN", "starting_structure": "a guess, made by putting other elements into another crystal's structure, with its cell estimated from like compounds, by learned potentials and a fit to DFT's volumes"}, "values": {"mean_charges_e": {"Ra": 1.78, "Y": 2.41, "F": -0.84}, "mean_basin_volumes_Å3": {"Ra": 26.6, "Y": 11.8, "F": 14.3}}, "ground_state": {"method": "r²SCAN", "program": "our DFT code", "energy_above_hull_meV_per_atom": 7, "magnetic_order": "none"}, "run_times": {"this_property": ["Our DFT code, r²SCAN single point with Bader charges (14 atoms, 200 k-points): 10 s on 16 vCPUs (Intel Xeon)."]}}